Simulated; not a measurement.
{"reaction": "Pt(CH2CHCH2)2 + GeH4 → PtH(CH2CHCH2) + GeH3CH2CHCH2", "what": "Exchange of ligands in the gas: CH2CHCH2 on Pt changes places with H on the Ge of GeH4.", "abbreviations": {"CH2CHCH2": "allyl"}, "about": "One reaction of two uncharged molecules in the gas. The first is a precursor for atomic layer or chemical vapour deposition, a fragment of one or the product of its earlier exchanges, and the other a co-reactant, etchant, by-product or radical that it may meet. Such reactions run where doses overlap, and are only analogues of those on a surface. The reaction was listed by rule, so the same pair may react faster in another way, and its molecules may never have been made. Each is taken as a monomer, though some, such as BH3 and many of Al's, dimerise. Formulas show which atoms are joined, and no multiple bonds.", "method": {"program": "PySCF 2.15.1, in Gaussian basis sets with density fitting. Elements beyond Kr have scalar-relativistic core potentials, and lighter ones no relativity.", "search": "The learned potential OrbMol-v2 searched each molecule's shapes, conformers and spins. It sought the path from random guesses with the bonds half made, and by drawing the free molecules together, and followed each saddle down on both sides. Isomers of one complex are taken to interconvert freely.", "structures": "The lowest few forms of each molecule and the lowest path's saddles were relaxed in ωB97X-D3(BJ), in def2-TZVP with def2-SVP on C and H. So were that path's intermediates, and the reactants' complex and the deepest one where the potential binds them by over 34 kJ/mol, in one whole spin. That functional also gave the harmonic vibrations (by finite differences), the dipoles, the Mayer bond orders and the Hirshfeld charges, whose free atoms are spherical, spin-restricted Hartree–Fock ones.", "energies": "Single points on those structures in def2-TZVPD, with no counterpoise correction. ωB97M-V is the main method, and each molecule has the spin that is lowest in it. Open shells are unrestricted, and so is a singlet saddle, pair's complex or molecule with a partly filled d shell, where ωB97X-D3(BJ) finds that lower. Those states were tested for stability only in that functional, from which the others start. The d⁰ molecules of Cr, Ru and Os were tested too, unless a doubt says otherwise, but are taken as open shells only where all four functionals prefer that by 8 kJ/mol or more, since exact exchange favours it. Other singlet molecules are restricted and untested. r²SCAN has no exact exchange, and usually puts barriers too low. Spin–orbit coupling is left out, but for the levels of free O, OH and halogen atoms, which are from separate first-order PBE0 runs in our DFT code.", "CCSD(T)": "On restricted Hartree–Fock orbitals with a frozen core, in def2-TZVPP, plus MP2's change on going to def2-QZVPP. It isn't extrapolated to a complete basis. Transition metals' outer s and p shells, and the d shells of Ga to Br and In to I, are correlated in these valence bases with no counterpoise correction, which overbinds their saddles and complexes (by up to 26 kJ/mol, or 39%, in a few tests in MP2).", "thermal_terms": "Ideal gases at 1 bar, of rigid rotors with unscaled harmonic vibrations, each in one conformer. The entropy of modes under about 100 cm⁻¹ is damped by Grimme's formula. All the methods share these terms.", "rates": "Transition-state theory from the free reactants over each saddle, with Eckart's tunnelling. That is in series with their meeting, as hard spheres 5 Å across, and with the products' parting, by detailed balance with such a meeting (or for a single product, with its falling apart at kT/h). They're forward rates, in the limit of high pressure, with any complex in a steady state. An error of 10 kJ/mol changes one eightfold at 300 °C. The shared entropies' error can be tenfold too, and isn't in the spread."}, "known_errors": ["Against measurements on small molecules, ωB97M-V missed three of our five marks. Its reaction enthalpies are off by 7 kJ/mol on average (8%) in 27 cases with no transition metal, which passed, and by 20 (24%) in 14 with one, which missed. Its 16 rates of abstraction are off threefold on average, which passed. Its 12 other rates are off twentyfold, and their changes between like cases by 106%, which missed. The worst are its only two of transition metals: Ti(NMe2)4 with NH3 is ten million times too slow, for no known reason, and Fe(CO)4 with H2, which changes spin, 20,000 times too fast. Its 20 activation energies are off by 7 kJ/mol (42%), which missed. In that order CCSD(T), which lacks that Ti case, is off by 6%, 16%, elevenfold, eightfold and 21%. Four more cases have no calculated rate. Nearly all the rates are of silanes and germanes, and none is of Mo, W, Ru, Rh or Ir, nor of an exchange between centres, a silylation, an addition to an oxo or a transfer of O.", "In 47 random cases with a rate, most of them small, a separate search from other random starts gave one over ten times higher in 1 (2%), by 300,000 times, and over ten times lower in 2.", "DFT refines only the potential's lowest saddle for a stage, unless that fails. "], "molecules": {"Pt(CH2CHCH2)2": {"spin": "singlet", "reacting_bonds": ["Pt–C 2.11 Å, order 0.43; summed over that group's 3 donor atoms, 1.77"], "charges_e": ["Pt +0.27"], "dipole_D": 0.32, "symmetry_number": 2}, "GeH4": {"spin": "singlet", "reacting_bonds": ["Ge–H 1.53 Å, order 0.96"], "charges_e": ["Ge +0.24"], "dipole_D": 0.0, "symmetry_number": 12}, "PtH(CH2CHCH2)": {"spin": "singlet", "reacting_bonds": ["Pt–H 1.61 Å, order 0.93"], "charges_e": ["Pt +0.15"], "dipole_D": 2.9, "symmetry_number": 1}, "GeH3CH2CHCH2": {"spin": "singlet", "reacting_bonds": ["Ge–C 1.96 Å, order 0.98"], "charges_e": ["Ge +0.28"], "dipole_D": 0.48, "symmetry_number": 1}}, "reaction_enthalpy_at_298_K_kJ_mol": {"ωB97M-V": 118.3, "PW6B95-D3(BJ)": 119.2, "PBE0-D3(BJ)": 121.6, "r²SCAN-D4": 123.4, "CCSD(T)": 122.8, "range": "5.1 kJ/mol, 4% of their mean size", "signs": "agree"}, "of_which_zero_point_kJ_mol": -0.6, "reaction_entropy_at_298_K_J_mol_K": 70.2, "ωB97M-V_reaction_free_energy_at_1_bar_kJ_mol": {"100 °C": 92.2, "200 °C": 85.4, "300 °C": 78.7, "400 °C": 71.9}, "paths": [{"whole_spin": "singlet", "tries": 176, "path": "The lowest found. A lower one may exist.", "stages": [{"saddle_between": "the reactants' complex and an intermediate that of the reacting bonds has only the old Pt–C and the new Pt–H, by descents in DFT", "imaginary_mode_cm-1": "68i", "enthalpy_over_the_free_reactants_at_298_K_kJ_mol": {"ωB97M-V": 30.4, "PW6B95-D3(BJ)": 35.1, "PBE0-D3(BJ)": 26.6, "r²SCAN-D4": 29.2, "range": "8.5 kJ/mol, 28% of their mean size", "signs": "agree"}, "of_which_zero_point_kJ_mol": 4.9, "entropy_at_298_K_J_mol_K": -139.8, "parting": ["Pt–C 2.13 Å, order 0.48; summed over that group's 3 donor atoms, 1.77", "Ge–H 1.60 Å, order 0.76"], "forming": ["Pt–H 1.85 Å, order 0.21", "Ge–C 3.39 Å, order 0.03"], "other_bonds_between_the_two": ["Pt–Ge 2.83 Å, order 0.24"], "charge_on_the_first_reactants_atoms_e": 0.02, "structure_Å": "Pt 0.00 0.00 0.00; C -0.26 2.01 0.86; H -0.50 2.69 0.04; H 0.48 2.39 1.57; C -1.26 1.11 1.33; H -1.23 0.74 2.36; C -2.10 0.48 0.36; H -2.45 1.07 -0.49; H -2.78 -0.31 0.69; C 2.09 -0.60 0.11; H 2.78 -0.06 0.76; H 2.44 -0.73 -0.92; C 1.24 -1.59 0.67; H 1.21 -1.75 1.76; C 0.24 -2.15 -0.18; H -0.52 -2.81 0.27; H 0.51 -2.42 -1.21; Ge -0.33 -0.10 -2.81; H -0.46 0.92 -3.97; H 0.15 0.87 -1.63; H -1.68 -0.81 -2.66; H 0.78 -1.09 -3.17"}, {"saddle_between": "an intermediate that of the reacting bonds has only the old Pt–C and the new Pt–H and the products' complex, by descents in DFT", "imaginary_mode_cm-1": "213i", "enthalpy_over_the_free_reactants_at_298_K_kJ_mol": {"ωB97M-V": 76.4, "PW6B95-D3(BJ)": 79.7, "PBE0-D3(BJ)": 70.1, "r²SCAN-D4": 68.2, "range": "11.5 kJ/mol, 16% of their mean size", "signs": "agree"}, "of_which_zero_point_kJ_mol": 8.0, "entropy_at_298_K_J_mol_K": -147.7, "parting": ["Pt–C 2.21 Å, order 0.34; summed over that group's 3 donor atoms, 1.00", "Ge–H 2.99 Å, order 0.03"], "forming": ["Pt–H 1.60 Å, order 0.85", "Ge–C 2.27 Å, order 0.70"], "other_bonds_between_the_two": ["Pt–Ge 2.58 Å, order 0.45"], "charge_on_the_first_reactants_atoms_e": 0.16, "structure_Å": "Pt 0.00 0.00 0.00; C -0.90 0.64 -1.96; H -1.56 -0.19 -2.25; H -0.29 1.05 -2.77; C -1.25 1.47 -0.88; H -0.85 2.49 -0.80; C -1.90 0.87 0.26; H -2.68 0.12 0.08; H -2.06 1.49 1.14; C 2.21 0.43 -0.67; H 2.77 1.20 -0.13; H 2.04 0.59 -1.74; C 2.05 -0.83 -0.10; H 2.46 -1.00 0.89; C 1.28 -1.91 -0.72; H 1.53 -2.90 -0.33; H 1.24 -1.90 -1.82; Ge -0.84 -2.43 -0.12; H -0.59 -3.19 1.20; H 0.22 -0.20 1.57; H -0.80 -3.48 -1.27; H -2.32 -1.97 -0.14"}], "lowest_complexes_found": [{"what": "the products' complex", "enthalpy_over_the_free_reactants_at_298_K_kJ_mol": {"ωB97M-V": -40.6, "PW6B95-D3(BJ)": -29.9, "PBE0-D3(BJ)": -42.5, "r²SCAN-D4": -39.7, "range": "12.6 kJ/mol, 33% of their mean size", "signs": "agree"}, "entropy_at_298_K_J_mol_K": -135.2, "parting": ["Pt–C 2.14 Å, order 0.61; summed over that group's 3 donor atoms, 1.21", "Ge–H 3.56 Å, order 0.00"], "forming": ["Pt–H 1.60 Å, order 0.86", "Ge–C 1.96 Å, order 1.01"], "charge_on_the_first_reactants_atoms_e": 0.05}, {"what": "an intermediate that of the reacting bonds has only the old Pt–C and the new Pt–H", "enthalpy_over_the_free_reactants_at_298_K_kJ_mol": {"ωB97M-V": -10.9, "PW6B95-D3(BJ)": -3.2, "PBE0-D3(BJ)": -16.8, "r²SCAN-D4": -22.2, "range": "19.0 kJ/mol, 143% of their mean size", "signs": "agree"}, "entropy_at_298_K_J_mol_K": -130.1, "parting": ["Pt–C 2.17 Å, order 0.68; summed over that group's 3 donor atoms, 1.52", "Ge–H 2.56 Å, order 0.11"], "forming": ["Pt–H 1.58 Å, order 0.79", "Ge–C 3.28 Å, order 0.00"], "other_bonds_between_the_two": ["Pt–Ge 2.41 Å, order 0.82"], "charge_on_the_first_reactants_atoms_e": 0.19}]}], "rates": {"°C": [100, 200, 300, 400], "log10_rate_constant_cm3_per_molecule_and_s": {"ωB97M-V": [-24.9, -22.4, -20.8, -19.7], "PW6B95-D3(BJ)": [-25.3, -22.8, -21.1, -19.9], "PBE0-D3(BJ)": [-24.0, -21.7, -20.3, -19.2], "r²SCAN-D4": [-23.8, -21.5, -20.1, -19.0], "range": [1.5, 1.3, 1.0, 0.9]}, "ωB97M-V_log10_chance_per_collision": [-15.3, -12.9, -11.4, -10.3], "ωB97M-V_limited_at_300_°C_by": "a saddle", "ωB97M-V_tunnelling_factor_at_the_highest_saddle": [1.0, 1.0, 1.0, 1.0]}, "run_times": ["search over shapes, conformers and spins, with the learned potential OrbMol-v2, 4 runs (5 to 17 atoms): 10 to 99 s each on 4 vCPUs (AMD EPYC, Intel Xeon).", "ωB97X-D3(BJ) relaxations and vibrations, and single points in four functionals, in PySCF, 2 runs (10 to 17 atoms): 183 to 759 s each on 8 vCPUs (AMD EPYC).", "ωB97X-D3(BJ) relaxations and vibrations, and single points in four functionals, in PySCF, 2 runs (5 to 12 atoms): 24 to 254 s each on 4 vCPUs (AMD EPYC).", "search for a reaction's path, with the learned potential OrbMol-v2, 2 runs (22 atoms): 1,046 to 1,688 s each on 16 vCPUs (AMD EPYC).", "ωB97X-D3(BJ) saddle search and vibrations, and single points in four functionals, in PySCF, 2 runs (22 atoms): 4,450 to 4,614 s each on 8 vCPUs (AMD EPYC).", "ωB97X-D3(BJ) relaxation of a complex, its vibrations, and single points in four functionals, in PySCF, 2 runs (22 atoms): 2,297 to 2,363 s each on 8 vCPUs (AMD EPYC).", "CCSD(T) in a triple-zeta basis, and MP2 in that and a quadruple-zeta one, in PySCF (17 atoms): 2,247 s on 32 vCPUs (Intel Xeon).", "CCSD(T) in a triple-zeta basis, and MP2 in that and a quadruple-zeta one, in PySCF (5 atoms): 44 s on 4 vCPUs (AMD EPYC).", "CCSD(T) in a triple-zeta basis, and MP2 in that and a quadruple-zeta one, in PySCF, 2 runs (10 to 12 atoms): 415 to 552 s each on 8 vCPUs (AMD EPYC)."]}